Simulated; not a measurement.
{"formula": "Sr2Ca3Sb4", "space_group": "P2_1/c", "property": "Seebeck coefficient against doping and temperature", "of": {"carriers": "electrons"}, "method": {"name": "Boltzmann equation at a constant relaxation time, on r²SCAN's bands with spin–orbit coupling and without rVV10", "program": "The DFT code and BoltzTraP2 26.3.1", "known_error": "In our tests on 18 doped crystals with gaps under 1 eV in r²SCAN, it missed 76 measured coefficients by 24 μV/K in the median, and nine in ten by under 100. Our checks add no k-points between the lines that a note describes, so a value can occasionally be off by several times what they show, above all where many bands cross near an edge, as in a supercell."}, "notes": ["The undoped values hang on the gap, and the coefficient above all on the assumption that electrons and holes have the same relaxation time.", "Each mass is that of one parabolic band with as many electrons and the same conductivity or Seebeck coefficient. Those are of the electrons alone, and count the undoped crystal's own among them.", "While one sign of carrier conducts, the coefficient depends on how the relaxation time changes with energy, and not on its length. The second set of values has scattering in proportion to the density of states, which in doped crystals missed measurements by more, nearly always falling short, and sometimes had the wrong sign.", "The highest power factor is sought among the dopings of 10¹⁷ to 10²¹ per cm³ that give the coefficient the carriers' own sign, and leave the Fermi level within 0.5 eV of the gap.", "Doping only moves the Fermi level in the static crystal's bands, which is crude at 10²¹ per cm³. Phonon drag and polarons are left out, and whether the crystal can be so doped or so heated isn't calculated."], "caution": "Some of these results are doubtful; see the notes after them.", "values": {"net_doping_per_cm3": [1e+18, 1e+19, 1e+20, 1e+21], "seebeck_coefficient_microvolt_per_K": {"300 K": [-520, -491, -295, -96], "600 K": [null, -173, -310, -131], "900 K": [-97, -108, -192, -146]}, "seebeck_coefficient_with_scattering_by_density_of_states_microvolt_per_K": {"300 K": [null, -485, null, -122], "600 K": [null, null, -277, -154], "900 K": [-22, -32, -131, -170]}, "seebeck_coefficient_by_axis_microvolt_per_K": {"best conducting": {"300 K": [-630, -494, -296, -96], "600 K": [null, null, -328, -131], "900 K": [null, null, -184, -147]}, "second": {"300 K": [null, null, null, -99], "600 K": [-355, -375, -315, -133], "900 K": [-294, -295, -291, -148]}, "third": {"300 K": [null, null, null, null], "600 K": [null, null, null, null], "900 K": [null, null, null, null]}}, "conductivity_over_relaxation_time_1e18_per_ohm_m_s": {"300 K": [null, null, null, 34], "600 K": [1.2, 1.2, 3.6, 32], "900 K": [4.5, 4.6, 5.7, 29]}, "conductivity_over_relaxation_time_by_axis_1e18_per_ohm_m_s": {"best conducting": {"300 K": [0.07, 0.58, 5.8, 55], "600 K": [1.7, 1.7, 5.5, 50], "900 K": [6.6, 6.6, 7.8, 46]}, "second": {"300 K": [null, null, null, 47], "600 K": [1.2, 1.5, 4.8, 43], "900 K": [4.9, 5.1, 7.7, 40]}, "third": {"300 K": [null, null, null, null], "600 K": [null, null, null, null], "900 K": [null, null, null, null]}}, "undoped_seebeck_coefficient_microvolt_per_K": {"300 K": null, "600 K": null, "900 K": -95}, "undoped_seebeck_coefficient_with_scattering_by_density_of_states_microvolt_per_K": {"300 K": 393, "600 K": null, "900 K": -21}, "undoped_seebeck_coefficient_by_axis_microvolt_per_K": {"best conducting": {"300 K": null, "600 K": null, "900 K": null}, "second": {"300 K": -457, "600 K": -351, "900 K": -294}, "third": {"300 K": null, "600 K": null, "900 K": null}}, "undoped_conductivity_over_relaxation_time_1e18_per_ohm_m_s": {"300 K": 0.031, "600 K": 1.2, "900 K": 4.5}, "undoped_conductivity_over_relaxation_time_by_axis_1e18_per_ohm_m_s": {"best conducting": {"300 K": 0.043, "600 K": 1.7, "900 K": 6.6}, "second": {"300 K": 0.032, "600 K": 1.2, "900 K": 4.9}, "third": {"300 K": null, "600 K": null, "900 K": null}}, "undoped_carriers_of_each_sign_per_cm3": {"300 K": 4.2e+17, "600 K": 1.9e+19, "900 K": 8.8e+19}, "fermi_level_above_the_conduction_band_bottom_eV": {"300 K": [-0.15, -0.1, -0.03, 0.06], "600 K": [-0.19, -0.18, -0.1, 0.04], "900 K": [-0.2, -0.2, -0.16, 0.02]}, "conductivity_mass_in_electron_masses": {"300 K": [null, null, null, 0.82], "600 K": [0.84, 0.84, 0.84, 0.89], "900 K": [0.92, 0.92, 0.92, 0.97]}, "seebeck_mass_in_electron_masses": {"300 K": [4.7, 4.7, 4.6, 3.4], "600 K": [null, 3.2, 3.2, 2.5], "900 K": [2.4, 2.4, 2.4, 2.0]}, "highest_power_factor_over_relaxation_time_1e10_W_per_m_K2_s": {"300 K": null, "600 K": null, "900 K": 65}, "doping_at_that_power_factor_per_cm3": {"300 K": null, "600 K": null, "900 K": 7e+20}, "seebeck_coefficient_at_that_power_factor_microvolt_per_K": {"300 K": null, "600 K": null, "900 K": -171}, "gap_of_these_bands_eV": 0.29}, "structure": {"cell": {"a": 8.905, "b": 8.387, "c": 8.32, "beta": 112.99}, "sites": [["Sr", "4e", 0.3175, 0.186, 0.4519], ["Ca", "2a", 0, 0, 0], ["Ca", "4e", 0.277, 0.6522, 0.2826], ["Sb", "4e", 0.0053, 0.1234, 0.623], ["Sb", "4e", 0.4012, 0.5405, 0.6766]], "relaxed_in": "r²SCAN+rVV10", "starting_structure": "a guess, made by putting other elements into another crystal's structure, and relaxing or resizing it with learned potentials"}, "ground_state": {"method": "r²SCAN+rVV10", "program": "dft", "energy_above_hull_meV_per_atom": 0, "magnetic_order": "none"}, "notes_on_the_results": {"notes": ["The undoped crystal's own electrons and holes change the coefficient by 10 μV/K or more up to 10¹⁸ per cm³ at 300 K, up to 10²⁰ at 600 K and up to 10²⁰ at 900 K, and the second set's often at heavier doping and lower temperature too. Those values hang on the gap, and on giving electrons and holes the same relaxation time. r²SCAN usually makes a gap too narrow. HSE06 gives these bands a gap of 0.52 eV.", "The bands have a gap of 0.29 eV, against a gap of 0.31 eV without spin–orbit coupling.", "Within 0.3 eV of their bottom, the conduction bands have minima at the zone-boundary point k = (0.5, 0, −0.5) (one valley, shared by 2 bands). Here k is in the reciprocal axes of the conventional cell. Valleys with a barrier of under 15 meV between them count as one. Where two bands cross, the interpolation can make the crossing look like a valley.", "The sums count the calculated bands' states within 1.2 eV of the band edges, with BoltzTraP2's limit on the Fermi function's argument (fd._FD_XMAX) set to 60. For the second set, our script finds the mean squared velocity at each energy in bins of 0.005 meV, on up to eight randomly shifted k-meshes.", "BoltzTraP2 interpolated the bands from 2,090 k-points that symmetry leaves distinct, and misses further points near the edges by about 2 meV. The crystal's lattice planes lie up to 8.4 Å apart, so each k-point near a band edge was put on a line of 12 across the zone, at right angles to those planes. As a check, the sums were repeated with lines of half as many, and with a Fourier series that is smoother from one line to the next, and on a coarser mesh of the interpolated bands, each time with other random shifts. That changes the given tables of Seebeck coefficients and conductivities by 5% or less, with a coefficient's size taken as at least 86 μV/K and at most 500. Any that it changes by over 5%, or doesn't give, is null, as is an axis's coefficient wherever its conductivity is. So is any mass or power factor that rests on one, or itself changes by over 10%, or whose best doping isn't settled.", "The values without an axis are for grains of all orientations side by side. In so low a symmetry the axes are the conductivity's principal ones, which are found anew at each doping and temperature. It can conduct under 5% as well along the third as it does at best, so the coefficient there is of little use, and a few carriers of the other sign can set it.", "The remaining notes are on the crystal's structure and ground state.", "In r²SCAN+rVV10, a gap as narrow as this crystal's is often half the real one, or less."]}, "run_times": {"this_property": ["r²SCAN single point (18 atoms, 16 k-points): 17 s on 4 vCPUs (AMD EPYC).", "r²SCAN single point (18 atoms, 72 k-points): 12 s on 16 vCPUs (AMD EPYC).", "r²SCAN single point with band energies, 6 runs (18 atoms, 40 k-points): from 12 s (bands at 17 k-points) to 36 s (bands at 114 k-points) on 16 vCPUs (AMD EPYC), summing to 1.9 min.", "r²SCAN+SOC single point with band energies, 6 runs (18 atoms, 36 k-points): from 29 s (bands at 26 k-points) to 3.4 min (bands at 130 k-points) on 16 vCPUs, summing to 14 min.", "r²SCAN+SOC single point with band energies, 9 runs (18 atoms, 36 k-points, bands at 171 k-points): 4.8 to 13 min each on 16 vCPUs (Intel Xeon), summing to 77 min.", "BoltzTraP2, band interpolation and Boltzmann transport, 4 runs (18 atoms, 11 bands): from 25 s to 91 s (both of those: 2,090 irreducible k-points) on 4 vCPUs (Intel Xeon), summing to 3.4 min.", "BoltzTraP2, band interpolation and search for valleys (18 atoms, 11 bands, 557 irreducible k-points): 8 s on 4 vCPUs (AMD EPYC).", "Together these used 25 vCPU-hours."]}}